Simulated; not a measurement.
{"film": "amorphous InGaZnO₄ (cooled at 3 K/ps)", "defect": "two H in an oxygen vacancy", "series": "Pairs of H in oxygen vacancies in amorphous InGaZnO₄ (cooled at 3 K/ps), from site to site", "method": "Plane-wave PAW DFT in our DFT code, at the one k-point (¼, ¼, ¼) and at the film's own fixed lattice. r²SCAN found the structures, with the middle of a smooth cutoff at 330 eV in the searches and then at 540 eV. HSE06, DD-PBE0 and HISS are single points at those structures, at 510 eV. DD-PBE0 has 1/ε∞ = 0.275 of exact exchange, by the film's calculated ε∞, and HISS is a double range-separated hybrid. An even number of electrons was relaxed without spin, and then tested for a lower magnetic state in r²SCAN, but in the hybrids only at saddles with a narrow gap. \"HSE06, relaxed\" is no single point, but has each structure converged again in HSE06. At each charge DFT relaxed starting structures about the site, and for a full shell that stayed there a learned potential proposed more. The lowest form at the site was taken, which needn't be the lowest in the cell. Where hops were searched, it then settled, step by step, into any lower minimum that it reaches with its electrons kept, either over less than 0.2 eV or, if that minimum is no hop away, by a way no higher than its lowest hop. Values are for the settled form unless they say otherwise. At charge 0 only forms with both H on metals were searched, and others may lie lower. At +2, which was searched less widely, the pair is H₂, or one H on metal with a hydroxyl near it. A hop moves an O or H by over 1.5 Å to another site, or changes what an H is bonded to. It keeps any trapped electrons at every minimum and saddle on its way, and in r²SCAN has a barrier back of at least 0.15 eV. Its barrier is r²SCAN's highest saddle over the start, with no zero-point energy or correction for images. Where it has several, those within 0.1 eV of that one were tested too, and some lower ones, as where its prefactor is large. Its rate adds the waiting time over any of them that lengthens the wait by a quarter or more in some method. An untested one may still be the slowest. A rate is along that one way, and counts no time in any minimum but the start. A hop's end may fall further. A single hop may be undone, so these aren't the activation energies of diffusion. Climbing-image nudged elastic bands (NEBs) ran towards the likeliest neighbouring minima. A saddle was sought at each hump, and any that converged was relaxed down both sides, until saddles, or NEBs with no hump, joined the two ends, or a few rounds had run. The lowest hops found are given, with each sort of end in turn. Rates are from harmonic transition-state theory with quantum modes and no thermal expansion, times Skodje and Truhlar's tunnelling factor for a parabolic barrier. A prefactor is one saddle's rate divided by exp(−barrier/kT), so it includes the zero-point energy, which the barrier leaves out. Every method's rate has r²SCAN's prefactor, in which any other mode within 15 cm⁻¹ of zero counts as 15. The modes are the whole cell's, at the lower cutoff. Structures and charges are r²SCAN's. In, Ga and Zn count as bonded to O within 2.65, 2.35 and 2.5 Å, and to H within 2.45, 2.2 and 2.25. A bond to O is broken or made if it passes that by 0.15 Å on both sides. Coordinates are in Å from the O, the vacant site, the H or the middle of two H.", "film's_making": "The film is modelled by 8 cubic, periodic and stoichiometric cells of 168 atoms, with no surface and no hydrogen of their own. A learned potential cooled each from a melt, at 3 K/ps from 1,900 to 700 K, at no pressure. r²SCAN relaxed the cells to zero pressure, though a cube keeps a shear stress of about 1 GPa, and aged them: it put a vacancy (neutral, and +2) or a proton at each O, or a hydride beside each metal atom, relaxed, undid that and relaxed again, and kept any form that was over 0.04 eV lower with no O–O or metal–metal bond. A wider search can still find lower ones. A sputtered or ALD film isn't made so, and its structure may differ.", "known_errors": "At 34 sites r²SCAN's search was repeated with twice the effort and another seed. Of their 50 lowest barriers, 37 stayed within 0.05 eV. The rest moved by a median of 24%, and three several-fold, mostly as the defect began in another form. At the full cutoff and with opposite finite differences, 12 hops' r²SCAN prefactors moved by 0.08 of a decade (root mean square; 20%), but the harmonic approximation itself wasn't tested. Converged again in cells eight times as large, in r²SCAN at the lower cutoff, 61 barriers moved by 0.10 eV (root mean square; 12% of their mean), and most where the defect rearranges the film widely. Nine more had saddles whose filled level lay over r²SCAN's conduction edge or within 0.3 eV of it, and at least four of those ionised. Even with their electrons kept at the defect, the nine fell by 25% on average (17% in HSE06 at those structures), and two by over 75%. At the same structures, 31 r²SCAN barriers differed in VASP by 0.05 eV (root mean square; 6%). Against the RPA at the same structures, 36 barriers of defects with H were on average 12% lower in r²SCAN, and 7 to 8% in HSE06 and DD-PBE0, while HISS's scattered by 12%. For 24 of bare vacancies, the root mean square difference was 5% in HSE06 and DD-PBE0, 10% in r²SCAN and 14% in HISS.", "lab_check": "We found no measured barrier or rate that is known to be this defect's, so these values are unchecked. Models of films' anneals and transistors' drift that were built on like calculations have missed their tests against measurements.", "cell": {"atoms": "In24 Ga24 Zn24 O96", "side_Å": 12.85, "film's_density_g/cm³": 5.88}, "site": "cell 3, site 72 (InGaZn2), an O that was chosen at random, apart from its cell's others", "charges": [{"charge": "0", "start": {"vacant_O_site_in_the_perfect_film": {"its_metals_(and_how_many_O_each_has)": "Ga at 1.88 Å (4 O), Zn at 2.02 Å (4 O), Zn at 2.10 Å (5 O), In at 2.29 Å (6 O)", "Bader_charge_e": -1.3, "electron's_potential_energy_over_the_mean_at_O_eV": -0.1}, "hydrogen_is": "two H on metals", "hydrogen": [{"nearest_O_Å": 2.408, "its_metals": "In at 1.76 Å (4 O)", "other_H_Å": 2.417, "Bader_charge_e": -0.4}, {"nearest_O_Å": 2.75, "its_metals": "Ga at 1.64 Å (3 O), Zn at 1.71 Å (3 O)", "other_H_Å": 2.417, "Bader_charge_e": -0.46}]}, "search": "31 relaxations at neighbouring places, 18 NEBs and 25 saddles", "ionising": "It can give electrons to the conduction band, as it becomes one H on metal and a hydroxyl. In r²SCAN the lowest such way found has its top 0.87 eV over the start. That is only an upper bound, and has no rate, since the band lies well over its true edge at this k-point.", "hops": [{"hop": "H moves among the metals", "saddles_on_the_way": 1, "H_moves_Å": [4.64, 0.09], "film's_change": {"furthest_move": "O by 0.63 Å", "move_over_0.5_Å": "1 O", "bonds_made": "1 In–O and 1 Zn–O"}, "saddle": {"its_unstable_mode_moves_most": "H", "hydrogen": [{"nearest_O_Å": 2.323, "its_metals": "Ga at 1.82 Å (5 O), In at 2.17 Å (5 O)", "other_H_Å": 4.674, "Bader_charge_e": -0.5}, {"nearest_O_Å": 2.67, "its_metals": "Ga at 1.66 Å (3 O), Zn at 1.73 Å (3 O)", "other_H_Å": 4.674, "Bader_charge_e": -0.46}], "atoms_within_3.5_Å_of_the_moving_H_xyz": "H 0.00 0.00 0.00; Ga 1.50 -0.77 0.67; In -1.79 -0.57 1.08; O -0.03 -1.74 1.54; Ga 1.30 1.86 -0.87; O 0.20 1.23 -2.19; O 2.44 0.48 -0.41; O -1.74 -1.69 -0.88; O 0.23 2.54 0.45; In -0.77 -0.64 -2.51; O 1.52 0.53 2.26; O 1.38 -2.53 -0.77; Zn -0.42 -2.96 -0.05; O -2.98 0.98 0.33; Ga 1.17 2.38 2.01", "imaginary_wavenumber_cm⁻¹": 80}, "end": {"hydrogen_is": "two H on metals", "hydrogen": [{"nearest_O_Å": 2.434, "its_metals": "Ga at 1.71 Å (4 O), In at 2.14 Å (6 O)", "other_H_Å": 5.833, "Bader_charge_e": -0.47}, {"nearest_O_Å": 2.671, "its_metals": "Ga at 1.65 Å (3 O), Zn at 1.73 Å (3 O)", "other_H_Å": 5.833, "Bader_charge_e": -0.46}]}, "end_over_the_start_eV": {"r²SCAN": 0.49, "HSE06": 0.6, "DD-PBE0": 0.64, "HISS": 0.86, "HSE06, relaxed": 0.59}, "barrier_eV": {"r²SCAN": 0.69, "HSE06": 0.78, "DD-PBE0": 0.82, "HISS": 1.0, "HSE06, relaxed": 0.79}, "barrier's_range_across_methods": {"eV": 0.3, "percent_of_their_mean": 37}, "zero-point_change_eV": -0.06, "rates": {"100 °C": {"prefactor_THz": 2.8, "log10_of_the_rate_per_second": {"r²SCAN": 3.1, "HSE06": 1.8, "DD-PBE0": 1.4, "HISS": -1.0, "HSE06, relaxed": 1.8}, "range_in_decades": 4.1, "H's_rate_over_D's": 1.2}, "250 °C": {"prefactor_THz": 1.9, "log10_of_the_rate_per_second": {"r²SCAN": 5.6, "HSE06": 4.7, "DD-PBE0": 4.4, "HISS": 2.7, "HSE06, relaxed": 4.7}, "range_in_decades": 2.9, "H's_rate_over_D's": 1.1}, "400 °C": {"prefactor_THz": 1.6, "log10_of_the_rate_per_second": {"r²SCAN": 7.0, "HSE06": 6.3, "DD-PBE0": 6.1, "HISS": 4.7, "HSE06, relaxed": 6.3}, "range_in_decades": 2.3, "H's_rate_over_D's": 1.1}}}, {"hop": "from two H on metals to H₂", "saddles_on_the_way": 1, "H_moves_Å": [0.36, 1.99], "film's_change": {"furthest_move": "In by 0.61 Å", "move_over_0.5_Å": "1 In"}, "saddle": {"its_unstable_mode_moves_most": "H", "hydrogen": [{"nearest_O_Å": 2.536, "its_metals": "In at 1.91 Å (4 O)", "other_H_Å": 0.936, "Bader_charge_e": -0.28}, {"nearest_O_Å": 2.584, "its_metals": "Zn at 2.01 Å (3 O), Ga at 2.03 Å (3 O), In at 2.39 Å (4 O)", "other_H_Å": 0.936, "Bader_charge_e": -0.01}], "atoms_within_3.5_Å_of_the_moving_H_xyz": "H 0.00 0.00 0.00; H -0.03 -0.87 0.35; Zn 0.73 0.77 -1.70; Ga -0.18 1.99 0.36; In 0.41 -0.79 2.21; O 2.11 -0.70 -1.32; O -2.41 -0.05 0.95; Zn -2.30 -1.10 -0.55; O 2.22 0.01 1.51; O 0.22 1.55 2.35; O -1.10 -2.20 -1.52; Ga 3.15 -0.76 0.18; O -0.31 0.23 -3.26; O -1.81 2.84 0.23; O 1.23 3.20 0.25", "imaginary_wavenumber_cm⁻¹": 384}, "end": {"hydrogen_is": "H₂", "hydrogen": [{"nearest_O_Å": 2.06, "its_metals": "In at 2.22 Å (4 O)", "other_H_Å": 0.76, "Bader_charge_e": -0.04}, {"nearest_O_Å": 2.519, "its_metals": "In at 2.31 Å (4 O)", "other_H_Å": 0.76, "Bader_charge_e": 0.01}], "trapped_electrons": {"of_the_highest_filled_level": "Ga with 2 O has 24% (and gains 0.78 e), Zn with 3 O has 18% (and gains 0.38 e)", "closest_of_those_metals": "Ga–Zn at 2.44 Å, against 3.07 in the perfect film"}}, "end_over_the_start_eV": {"r²SCAN": 0.82, "HSE06": 0.87, "DD-PBE0": 0.9, "HISS": 1.03, "HSE06, relaxed": 0.87}, "barrier_eV": {"r²SCAN": 1.07, "HSE06": 1.19, "DD-PBE0": 1.24, "HISS": 1.42, "HSE06, relaxed": 1.19}, "barrier's_range_across_methods": {"eV": 0.35, "percent_of_their_mean": 29}, "zero-point_change_eV": -0.05, "rates": {"100 °C": {"prefactor_THz": 6.2, "log10_of_the_rate_per_second": {"r²SCAN": -1.6, "HSE06": -3.3, "DD-PBE0": -4.0, "HISS": -6.4, "HSE06, relaxed": -3.3}, "range_in_decades": 4.8, "H's_rate_over_D's": 1.4}, "250 °C": {"prefactor_THz": 4.5, "log10_of_the_rate_per_second": {"r²SCAN": 2.4, "HSE06": 1.2, "DD-PBE0": 0.7, "HISS": -1.1, "HSE06, relaxed": 1.2}, "range_in_decades": 3.4, "H's_rate_over_D's": 1.4}, "400 °C": {"prefactor_THz": 3.9, "log10_of_the_rate_per_second": {"r²SCAN": 4.6, "HSE06": 3.7, "DD-PBE0": 3.3, "HISS": 1.9, "HSE06, relaxed": 3.7}, "range_in_decades": 2.7, "H's_rate_over_D's": 1.3}}}, {"hop": "H moves among the metals", "saddles_on_the_way": 1, "H_moves_Å": [4.2, 0.05], "film's_change": {"furthest_move": "O by 0.65 Å", "move_over_0.5_Å": "2 O and 1 In", "bonds_broken": "1 Ga–O and 1 Zn–O", "bonds_made": "1 Zn–O"}, "saddle": {"its_unstable_mode_moves_most": "H", "hydrogen": [{"nearest_O_Å": 2.137, "its_metals": "In at 1.66 Å (3 O)", "other_H_Å": 3.203, "Bader_charge_e": -0.19}, {"nearest_O_Å": 2.757, "its_metals": "Ga at 1.67 Å (3 O), Zn at 1.74 Å (3 O)", "other_H_Å": 3.203, "Bader_charge_e": -0.46}], "atoms_within_3.5_Å_of_the_moving_H_xyz": "H 0.00 0.00 0.00; In 1.49 -0.66 -0.33; O -1.49 -1.16 1.00; O -1.73 0.30 -1.39; O 1.14 2.26 -0.07; Zn -0.48 -0.58 2.47; Ga -2.62 0.19 0.29; O 1.08 -2.75 -1.06; H 0.78 1.27 -2.84; O 2.99 0.49 -1.12; Ga 0.65 2.59 -1.84; Zn -1.45 -0.65 -2.95; O 0.40 -2.52 2.18; In -0.86 -3.21 0.51; O 2.89 -1.59 0.88; O -2.80 2.07 0.15", "imaginary_wavenumber_cm⁻¹": 319}, "end": {"hydrogen_is": "two H on metals", "hydrogen": [{"nearest_O_Å": 2.603, "its_metals": "Zn at 1.71 Å (4 O), In at 1.89 Å (4 O)", "other_H_Å": 4.874, "Bader_charge_e": -0.45}, {"nearest_O_Å": 2.728, "its_metals": "Ga at 1.65 Å (3 O), Zn at 1.71 Å (3 O)", "other_H_Å": 4.874, "Bader_charge_e": -0.45}]}, "end_over_the_start_eV": {"r²SCAN": 0.1, "HSE06": 0.14, "DD-PBE0": 0.15, "HISS": 0.22, "HSE06, relaxed": 0.15}, "barrier_eV": {"r²SCAN": 1.09, "HSE06": 1.08, "DD-PBE0": 1.08, "HISS": 1.13, "HSE06, relaxed": 1.08}, "barrier's_range_across_methods": {"eV": 0.05, "percent_of_their_mean": 5}, "zero-point_change_eV": 0.0, "rates": {"100 °C": {"prefactor_THz": 1.2, "log10_of_the_rate_per_second": {"r²SCAN": -2.6, "HSE06": -2.5, "DD-PBE0": -2.5, "HISS": -3.2, "HSE06, relaxed": -2.5}, "range_in_decades": 0.7, "H's_rate_over_D's": 1.4}, "250 °C": {"prefactor_THz": 1.3, "log10_of_the_rate_per_second": {"r²SCAN": 1.7, "HSE06": 1.7, "DD-PBE0": 1.7, "HISS": 1.2, "HSE06, relaxed": 1.7}, "range_in_decades": 0.5, "H's_rate_over_D's": 1.4}, "400 °C": {"prefactor_THz": 1.3, "log10_of_the_rate_per_second": {"r²SCAN": 4.0, "HSE06": 4.1, "DD-PBE0": 4.0, "HISS": 3.7, "HSE06, relaxed": 4.1}, "range_in_decades": 0.4, "H's_rate_over_D's": 1.3}}}]}], "note_on_the_runs": "A run of rough relaxations has up to four, with the time of all and the steps of the longest.", "run_times": ["rough r²SCAN relaxations of a search, in our DFT code, 8 runs (169 atoms): 222 to 642 s each on 8 vCPUs (AMD EPYC).", "rough r²SCAN bands, with their saddles and descents, in our DFT code, 18 runs (169 atoms): 178 to 2,121 s each on 8 vCPUs (AMD EPYC, Intel Xeon).", "r²SCAN saddle search and single point, in our DFT code, 4 runs (169 atoms): 244 to 294 s each on 8 vCPUs (AMD EPYC).", "single points in HSE06, DD-PBE0, HISS, with the search for lower states, in our DFT code, 6 runs (169 atoms): 42 to 94 s each on one H200.", "HSE06 saddle search and single point, in our DFT code, 3 runs (169 atoms): 27 to 36 s each on one H200.", "r²SCAN relaxation and single point, in our DFT code, 3 runs (169 atoms): 190 to 213 s each on 8 vCPUs (AMD EPYC).", "HSE06 relaxation and single point, in our DFT code, 3 runs (169 atoms): 25 to 29 s each on one H200.", "the whole cell's rough r²SCAN force constants, by finite differences, in our DFT code, 4 runs (169 atoms): 175 to 190 s each on one H200."]}